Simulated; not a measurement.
{"property": "how strain changes a point defect's energies", "host": "α-Al2O3", "formula": "Al2O3", "defect": "C on a site of Al paired with Zn on a site of Al", "symbol": "C_Al–Zn_Al", "method": "Plane-wave PAW DFT, in a supercell of 190 sites with one k-point away from Γ, Gaussian smearing of 0.01 eV and no symmetry, at 0 K and without vibrations, dispersion or spin–orbit coupling. Each charge starts from its own lowest site, structure and spin, which a search of many sites, rebonded shapes and random moves had found in r²SCAN and HSE06, without strain and with an older build. HSE06 relaxed the atoms to 0.005 eV/Å without strain, and to 0.01 at each strain of the series. DD-r²SCAN and r²SCAN each moved the atoms again, without strain. Each method has its own lattice and elastic constants, and its cutoff's middle is 510 eV in HSE06, 570 eV in DD-r²SCAN and 570 eV in r²SCAN. DD-r²SCAN is a dielectric-dependent global hybrid on r²SCAN, whose 32.2% of exact exchange is the inverse of r²SCAN's optical permittivity. G₀W₀ gives only the slope of the host's gap, on r²SCAN's orbitals and lattice and among 4×4×4 k-points. Each relaxed cell was searched for lower electronic states, with an open shell's net spin held. A strained one starts from the unstrained structure and magnetic order, so another form may come lower under strain. Dipoles come from the stress less the perfect supercell's, averaged over the defect's own symmetry. Charged formation energies have Kumagai and Oba's correction, with r²SCAN's static permittivity and its slope in the strain. Their dipoles take the band edge's own slope, in place of the program's estimated offset.", "known_error": "Against measurements, and as a share of their mean size, HSE06 missed the volumes of 12 dopants in Si, Ge, GaAs and diamond by 20% on average, the pressure shifts of 16 levels in Si, Ge, GaAs and InP by 19%, and the traceless dipoles of 6 defects in Si and diamond by 26%, with every clear sign right. Most of those levels' shifts are largely the band's own. No other host was checked, and so no oxide or nitride.", "definitions": "Strain and stress are positive in tension. The conventional cell's a lies along x and its b in the plane of x and y, and tensors are listed as xx, yy, zz, yz, xz and xy. The elastic dipole is minus the formation energy's slope in the strain, with the atoms' chemical potentials fixed. The relaxation volume is that energy's slope in the pressure, where 1 Å³ is 6.24 meV/GPa. It's the crystal's change of volume at a fixed number of sites. An atom's listed neighbours are only its nearest, and may leave out bonds that are over about a tenth longer. A charged defect's values depend on where its electrons go, and have the Fermi level tied to the valence band's top unless they name the conduction band. Where a strain splits either edge, dipoles and slopes take its mean, while the series takes the highest valence state and the lowest conduction one. Under biaxial strain the crystal is a film on the named plane with a free face, and under uniaxial stress a bar along the named direction with free sides, both by linear elasticity. Slopes are for the printed orientation under each equivalent plane or direction. The series takes at each sign the one that lowers the energy most, as if the defect could turn. Each charge is oriented and turned by itself, so the difference of two charges' printed slopes needn't be a level's. The values hold only for the printed form and its copies under the host's symmetry. Any form on an unlike site or along an unlike bond wasn't strained, though it can lie close in energy and have slopes of the other sign.", "notes": ["By the search it can also take the charge -6, -3, -2, +2 and +3, at which it wasn't strained.", "All the methods share a supercell and k-point that needn't have the host's symmetry. Where an unpaired electron has nearly equal orbitals to choose from, that can pick one or turn the dipole."], "host_crystal": {"space_group": "R-3c", "a_b_c_Å": {"HSE06": [4.753, 4.753, 12.98], "DD-r²SCAN": [4.719, 4.719, 12.89], "r²SCAN": [4.759, 4.759, 12.996]}, "volume_per_atom_Å3": {"HSE06": 8.46, "DD-r²SCAN": 8.29, "r²SCAN": 8.5}, "bulk_modulus_GPa": {"HSE06": 258, "DD-r²SCAN": 277, "r²SCAN": 255}, "elastic_constants_in_HSE06_GPa": {"C11": 500, "C12": 166, "C13": 121, "C14": 21, "C24": -21, "C33": 503, "C44": 150, "C56": 21, "C66": 167}, "band_gap_eV": {"HSE06": 8.17, "DD-r²SCAN": 10.51, "r²SCAN": 7.15}, "gap_under_pressure_meV_per_GPa": {"HSE06": 51.3, "DD-r²SCAN": 50.2, "r²SCAN": 49.6, "G₀W₀": 56.8}, "dipole_to_add_per_unit_charge_for_the_conduction_band_in_HSE06_eV": [17.6, 17.6, 5.3, 0.0, 0.0, 0.0]}, "states": [{"charge": 1, "net_spin_μB": 1, "structure_in_HSE06": {"point_group_within_0.04_Å": "1", "in_words": "One Zn has 3 O at 1.92 to 1.93 Å and 2 O at 2.11 to 2.13 Å, and lies 0.15 Å from a site of Al, which in the perfect crystal has 6 neighbours at a mean 1.91 Å. One C lies between the sites, with 3 O at 1.27 to 1.29 Å. A site of Al, which in the perfect crystal has 6 neighbours at a mean 1.91 Å, is empty, with 3 O at 1.54 to 1.58 Å and 3 O at 2.10 to 2.13 Å from its middle. The host's other largest moves are O by 0.41 Å, O by 0.38 Å and O by 0.36 Å. The largest moments, in μB, are 0.73 on O.", "nearest_atoms_Å": ["Zn 0.01 1.85 -0.71", "C -0.01 -0.93 0.79", "O -0.65 0.17 0.85", "O -0.65 -2.06 0.80", "O 1.28 -0.92 0.76", "O -1.77 1.92 -1.42", "O 1.02 3.32 -1.44", "O 0.82 0.34 -1.59", "O -1.53 -0.93 -1.53", "O 0.79 -2.24 -1.54", "O -0.76 3.05 0.85", "O 1.48 1.84 0.84"]}, "Bader_charges_and_volumes_in_HSE06": "Zn +1.41 e and 8.1 Å³; C +2.40 e and 2.5 Å³; the perfect host's Al +2.59 e and 3.1 Å³; the perfect host's O -1.72 e and 12.0 Å³", "elastic_dipole_eV": {"HSE06": [5.9, 5.5, 23.9, 2.7, 0.4, -1.1], "DD-r²SCAN": [5.8, 5.7, 24.4, 3.0, 0.1, -1.1], "r²SCAN": [3.9, 3.0, 22.4, 1.2, 0.8, -0.3]}, "relaxation_volume_Å3": {"HSE06": 7.6, "DD-r²SCAN": 7.2, "r²SCAN": 6.4}, "relaxation_volume_with_the_Fermi_level_at_the_conduction_band_Å3": {"HSE06": 15.8, "DD-r²SCAN": 15.2, "r²SCAN": 14.3}, "slopes_of_the_formation_energy": {"meV_per_%_of_biaxial_strain": {"(0 0 1)": {"HSE06": 2, "DD-r²SCAN": 3, "r²SCAN": 37}}, "meV_per_%_of_strain_under_uniaxial_stress": {"[1 0 0]": {"HSE06": 3, "DD-r²SCAN": 6, "r²SCAN": 9}, "[0 1 0]": {"HSE06": -13, "DD-r²SCAN": -14, "r²SCAN": 11}, "[1 1 0]": {"HSE06": 13, "DD-r²SCAN": 11, "r²SCAN": 19}}}}, {"charge": 0, "net_spin_μB": 0, "structure_in_HSE06": {"point_group_within_0.1_Å": "1", "in_words": "One C lies between the sites, with 3 O at 1.26 to 1.31 Å. One Zn has 6 O at 1.91 to 2.18 Å, and lies on a site of Al, which in the perfect crystal has 6 neighbours at a mean 1.91 Å. A site of Al, which in the perfect crystal has 6 neighbours at a mean 1.91 Å, is empty, with 3 O at 1.45 to 1.65 Å and 3 O at 2.11 to 2.12 Å from its middle. The host's other largest moves are O by 0.45 Å and O by 0.41 Å.", "nearest_atoms_Å": ["Zn -1.63 0.92 0.76", "C 0.85 -0.48 0.04", "O 0.27 0.64 0.01", "O 0.18 -1.57 0.09", "O 2.16 -0.51 0.09", "O -2.59 2.39 0.01", "O -2.34 -0.70 -0.01", "O -0.78 -0.47 -2.24", "O 1.57 -1.78 -2.23", "O 1.55 0.90 -2.25", "O -3.11 0.94 2.28", "O -0.80 2.20 2.25", "O -0.85 -0.42 2.28"]}, "Bader_charges_and_volumes_in_HSE06": "C +2.41 e and 2.5 Å³; Zn +1.39 e and 8.0 Å³", "elastic_dipole_eV": {"HSE06": [7.3, 7.6, 15.8, 0.9, 1.2, -1.0], "DD-r²SCAN": [7.1, 7.4, 16.0, 0.9, 1.3, -1.2], "r²SCAN": [6.7, 7.1, 15.2, 0.9, 1.2, -1.1]}, "relaxation_volume_Å3": {"HSE06": 6.5, "DD-r²SCAN": 6.0, "r²SCAN": 6.2}, "slopes_of_the_formation_energy": {"meV_per_%_of_biaxial_strain": {"(0 0 1)": {"HSE06": -73, "DD-r²SCAN": -68, "r²SCAN": -67}}, "meV_per_%_of_strain_under_uniaxial_stress": {"[1 0 0]": {"HSE06": -22, "DD-r²SCAN": -21, "r²SCAN": -19}, "[0 1 0]": {"HSE06": -41, "DD-r²SCAN": -41, "r²SCAN": -40}, "[1 1 0]": {"HSE06": -14, "DD-r²SCAN": -11, "r²SCAN": -12}}}}, {"charge": -1, "net_spin_μB": 1, "structure_in_HSE06": {"point_group_within_0.04_Å": "1", "in_words": "One Zn has 6 O at 1.92 to 2.19 Å, and lies on a site of Al, which in the perfect crystal has 6 neighbours at a mean 1.91 Å. One C lies between the sites, with 3 O at 1.36 to 1.40 Å. A site of Al, which in the perfect crystal has 6 neighbours at a mean 1.91 Å, is empty, with 3 O at 1.55 to 1.70 Å and 3 O at 2.12 to 2.13 Å from its middle. The host's other largest moves are O by 0.36 Å and O by 0.32 Å. The largest moments, in μB, are 0.53 on C and 0.10 on O.", "nearest_atoms_Å": ["Zn -0.01 -1.85 0.66", "C 0.01 0.95 0.22", "O 0.79 -0.14 -0.04", "O -1.35 0.88 0.01", "O 0.63 2.19 0.02", "O 0.77 -3.45 -0.07", "O -1.78 -1.69 -0.08", "O -0.78 2.24 -2.33", "O -0.79 -0.44 -2.33", "O 1.54 0.91 -2.34", "O 1.49 -1.81 2.19", "O -0.76 -3.17 2.21", "O -0.81 -0.55 2.23"]}, "Bader_charges_and_volumes_in_HSE06": "Zn +1.38 e and 8.0 Å³; C +1.65 e and 4.2 Å³", "elastic_dipole_eV": {"HSE06": [6.3, 8.3, 10.2, 0.6, 1.1, 0.1], "DD-r²SCAN": [6.0, 8.3, 10.3, 0.6, 1.0, 0.1], "r²SCAN": [5.8, 7.8, 9.5, 0.5, 1.0, 0.1]}, "relaxation_volume_Å3": {"HSE06": 5.2, "DD-r²SCAN": 4.8, "r²SCAN": 4.9}, "relaxation_volume_with_the_Fermi_level_at_the_conduction_band_Å3": {"HSE06": -3.0, "DD-r²SCAN": -3.3, "r²SCAN": -3.1}, "slopes_of_the_formation_energy": {"meV_per_%_of_biaxial_strain": {"(0 0 1)": {"HSE06": -97, "DD-r²SCAN": -93, "r²SCAN": -92}}, "meV_per_%_of_strain_under_uniaxial_stress": {"[1 0 0]": {"HSE06": -19, "DD-r²SCAN": -17, "r²SCAN": -18}, "[0 1 0]": {"HSE06": -42, "DD-r²SCAN": -42, "r²SCAN": -40}, "[1 1 0]": {"HSE06": -41, "DD-r²SCAN": -40, "r²SCAN": -39}}}}], "levels": [{"transition": "(+1/0)", "notes": ["These charges' lowest forms are different centres, on unlike sites, along unlike axes or with their parts exchanged. So this level and its shifts hold only if the defect can move from one to the other."], "above_the_valence_band_eV": {"HSE06": 1.09, "DD-r²SCAN": 2.14, "r²SCAN": 0.5}, "growth_of_its_distance_from_the_valence_band_meV_per_GPa": {"HSE06": -7, "DD-r²SCAN": -7, "r²SCAN": -1}, "growth_of_its_distance_from_the_conduction_band_meV_per_GPa": {"HSE06": 58, "DD-r²SCAN": 58, "r²SCAN": 51}}, {"transition": "(0/-1)", "above_the_valence_band_eV": {"HSE06": 5.18, "DD-r²SCAN": 6.1, "r²SCAN": 4.27}, "growth_of_its_distance_from_the_valence_band_meV_per_GPa": {"HSE06": -8, "DD-r²SCAN": -8, "r²SCAN": -8}, "growth_of_its_distance_from_the_conduction_band_meV_per_GPa": {"HSE06": 59, "DD-r²SCAN": 58, "r²SCAN": 58}}], "agreement_of_the_methods": "Each of the defect's volumes and slopes has 3 methods. Of the 21 that aren't close to zero, they differ on the sign of 1 (the uniaxial slope for the charge +1 on [0 1 0]), and their range is a median 9% of the largest size. They agree on the order of the charges' volumes.", "series_in_HSE06": {"hydrostatic_pressure": {"volume_change_%": [-1.5, 0.0, 1.5], "pressure_GPa": [3.99, 0.0, -3.74], "band_gap_eV": [8.369, 8.17, 7.973], "charge_+1": {"change_in_formation_energy_meV": [179, 0, -188], "the_same_at_the_conduction_band_meV": [378, 0, -385], "mean_distance_from_Zn_to_its_5_nearest_O_Å": [1.994, 2.005, 2.016], "mean_distance_from_C_to_its_3_nearest_O_Å": [1.286, 1.288, 1.289]}, "charge_0": {"change_in_formation_energy_meV": [152, 0, -161], "mean_distance_from_C_to_its_3_nearest_O_Å": [1.285, 1.287, 1.288], "mean_distance_from_Zn_to_its_5_nearest_O_Å": [2.022, 2.033, 2.044]}, "charge_-1": {"change_in_formation_energy_meV": [119, 0, -127], "mean_distance_from_Zn_to_its_4_nearest_O_Å": [1.99, 2.001, 2.013], "mean_distance_from_C_to_its_3_nearest_O_Å": [1.378, 1.38, 1.383]}, "(+1/0)_between_different_centres_above_the_valence_band_eV": [1.06, 1.087, 1.115], "(0/-1)_above_the_valence_band_eV": [5.147, 5.18, 5.215]}, "biaxial_strain_on_(0 0 1)": {"strain_%": [-2.0, -1.0, 0.0, 1.0, 2.0], "stress_GPa": [-13.01, -6.29, 0.0, 5.88, 11.37], "volume_change_per_unit_strain": 1.52, "band_gap_eV": [8.594, 8.408, 8.17, 7.843, 7.519], "rise_of_the_valence_top_beyond_its_mean_slope_meV": [222, 88, 0, -2, -6], "charge_+1": {"change_in_formation_energy_meV": [155, 71, 0, -17, -66], "the_same_at_the_conduction_band_meV": [579, 309, 0, -344, -717], "mean_distance_from_Zn_to_its_5_nearest_O_Å": [1.984, 1.994, 2.005, 2.016, 2.028], "mean_distance_from_C_to_its_3_nearest_O_Å": [1.283, 1.286, 1.288, 1.29, 1.292]}, "charge_0": {"change_in_formation_energy_meV": [103, 62, 0, -83, -187], "mean_distance_from_C_to_its_3_nearest_O_Å": [1.282, 1.284, 1.287, 1.289, 1.29], "mean_distance_from_Zn_to_its_5_nearest_O_Å": [2.006, 2.019, 2.033, 2.047, 2.061]}, "charge_-1": {"change_in_formation_energy_meV": [-74, -3, 0, -104, -226], "mean_distance_from_Zn_to_its_4_nearest_O_Å": [1.977, 1.989, 2.001, 2.014, 2.028], "mean_distance_from_C_to_its_3_nearest_O_Å": [1.371, 1.376, 1.38, 1.384, 1.388]}, "(+1/0)_between_different_centres_above_the_valence_band_eV": [1.035, 1.078, 1.087, 1.021, 0.966], "(0/-1)_above_the_valence_band_eV": [5.004, 5.115, 5.18, 5.16, 5.142]}, "uniaxial_stress_along_[1 0 0]_unless_another_is_named": {"strain_%": [-1.0, 0.0, 1.0], "stress_GPa": [-4.3, 0.0, 4.23], "volume_change_per_unit_strain": 0.53, "band_gap_eV": [8.242, 8.17, 8.053], "rise_of_the_valence_top_beyond_its_mean_slope_meV": [40, 0, 0], "charge_+1": {"direction": ["[1 1 0]", null, "[0 1 0]"], "change_in_formation_energy_meV": [21, 0, -21], "the_same_at_the_conduction_band_meV": [93, 0, -138], "mean_distance_from_Zn_to_its_5_nearest_O_Å": [2.004, 2.005, 2.011], "mean_distance_from_C_to_its_3_nearest_O_Å": [1.287, 1.288, 1.288]}, "charge_0": {"direction": ["[1 1 0]", null, "[0 1 0]"], "change_in_formation_energy_meV": [8, 0, -46], "mean_distance_from_C_to_its_3_nearest_O_Å": [1.286, 1.287, 1.287], "mean_distance_from_Zn_to_its_5_nearest_O_Å": [2.027, 2.033, 2.036]}, "charge_-1": {"direction": ["[1 0 0]", null, "[0 1 0]"], "change_in_formation_energy_meV": [-25, 0, -45], "mean_distance_from_Zn_to_its_4_nearest_O_Å": [1.996, 2.001, 2.007], "mean_distance_from_C_to_its_3_nearest_O_Å": [1.378, 1.38, 1.382]}, "(+1/0)_between_different_centres_above_the_valence_band_eV": [1.075, 1.087, 1.062], "(0/-1)_above_the_valence_band_eV": [5.147, 5.18, 5.182]}}, "run_times": ["HSE06 relaxation and search for lower states of the perfect supercell, in the DFT code (190 atoms): 35 s on one H200.", "HSE06 relaxation and search for lower states, in the DFT code, 3 runs (190 atoms): 24 to 43 s each on one H100.", "HSE06 relaxations and searches for lower states under strain of the perfect supercell, in the DFT code (190 atoms): 43 s on one H100.", "HSE06 relaxations and searches for lower states under strain of the perfect supercell, in the DFT code, 4 runs (190 atoms): 38 to 74 s each on one H200.", "HSE06 relaxations and searches for lower states under strain, in the DFT code, 3 runs (190 atoms): 145 to 235 s each on one H100.", "DD-r²SCAN relaxation and search for lower states of the perfect supercell, in the DFT code (190 atoms): 36 s on one H200.", "DD-r²SCAN relaxation and search for lower states, in the DFT code, 3 runs (190 atoms): 35 to 46 s each on one H100.", "r²SCAN relaxation and search for lower states of the perfect supercell, in the DFT code (190 atoms): 118 s on 8 vCPUs (AMD EPYC).", "r²SCAN relaxation and search for lower states, in the DFT code, 3 runs (190 atoms): 164 to 250 s each on 8 vCPUs (AMD EPYC 9755)."]}